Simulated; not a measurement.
{"material": "P3₁21 Se(10-10) on Pa-3 MgTe₂(100)", "family": "junctions of semiconductors and insulators", "design": {"substrate": "MgTe2", "film": "Se", "fit": 1}, "method": "One abrupt interface between two stoichiometric slabs in vacuum, at 0 K, with the film strained to the substrate. Indices are on the axes of each space group's standard setting. Each crystal was relaxed beforehand in r²SCAN+rVV10 in VASP. The learned potential PET-MAD ranked its faces and endings, and with D3 chose the arrangement, and but for magnetic metals and some other magnets set the film's thinning and inner displacements and each slab's far face, which DFT holds as they are. r²SCAN+rVV10 in our DFT code (PAW, 480 eV, dipole correction) relaxed up to 6 Å on each side of the interface, and the same atoms of each slab alone, for up to three pairs of endings. The values are those of the pair with the highest work of separation less the cost of its two cuts, which is the potential's less what the bare slabs gain in DFT. Band edges are those of the unstrained bulk crystals in HSE06, plus any spin–orbit shift from r²SCAN in VASP, lined up by the atoms' potentials in each slab's middle, and followed to the interface along any field there.", "check_against_measurements": {"summary": "The valence offsets were compared with published measurements on 103 pairs, whatever face was measured, and the conduction offsets on 40, many of them derived from measured gaps. They were 0.91 and 0.93 eV off (root mean square). Half of the valence offsets were within 0.38 eV, but 19 missed by over 1 eV, and the worst by 3.9 eV. Sorted afterwards, those with a face that is said to be made neutral by a partly filled plane, or with a warning of a field, did no better than predicting no change, and those with a gap of over 6 eV were about 1.2 eV off. The work and the dipole are unchecked. About a fifth of the library was added after this comparison: most of its magnets, ordered alloys and semimetals, every crystal of over 24 atoms, and those with Pr, Nd or a noble gas.", "properties": {"valence offset": {"bar": "missed, with a mean error in a change of 0.92 eV, against a bar of 0.35 and 1.76 for predicting no change", "least_change_taken_as_resolved": "0.95 eV"}, "conduction offset": {"bar": "missed, with a mean error in a change of 0.70 eV, against a bar of 0.35 and 1.42 for predicting no change", "least_change_taken_as_resolved": "0.95 eV"}}}, "warnings": ["Nothing tests how far the two crystals would react in time, or whether this interface could be grown. Other faces, endings or oxygen contents can give very different values."], "substrate": {"formula": "MgTe2", "space_group": "Pa-3", "lattice_lengths_A": [7.043, 7.043, 7.043], "face": "(100)", "cells_in_the_ending": 1, "outer_planes_before_relaxing": "Te₂, Mg₂ at 0.8 Å, Te₂ at 1.6 Å", "on_the_relaxed_bare_face": "each element's outermost atom lies at a depth of 0.0 Å for Te and 1.1 Å for Mg", "hse06_gap_eV": 1.74, "r2scan_rvv10_gap_without_spin_orbit_coupling_eV": 1.33, "spin_orbit_coupling_included": true, "bare_ionisation_energy_eV": 5.52, "bare_electron_affinity_eV": 3.78}, "film": {"formula": "Se", "space_group": "P3_121", "lattice_lengths_A": [4.312, 4.312, 5.031], "face": "(10-10)", "cells_in_the_ending": 1, "outer_planes_before_relaxing": "Se, Se at 0.9 Å, Se at 1.7 Å", "note": "The lattice lengths are the unstrained crystal's, and the bare levels the strained film's.", "hse06_gap_eV": 1.57, "r2scan_rvv10_gap_without_spin_orbit_coupling_eV": 1.09, "spin_orbit_coupling_included": true, "bare_ionisation_energy_eV": 5.6, "bare_electron_affinity_eV": 4.03}, "fit": "7 cells of Se(10-10) on 3 of MgTe₂(100), with [2-423] along [011], in 148.8 Å² and 252 atoms; the film is strained by +2.8% and −4.7% in the plane and +1.6% along its normal", "values": {"valence_offset_eV": -0.03, "conduction_offset_eV": -0.19, "work_of_separation_J_per_m2": 0.24, "shortest_distance_across_A": 3.13, "interface_dipole_eV": 0.06, "alignment": "between types I and II, as the two valence edges are nearly level"}, "standard_errors": {}, "definitions": {"valence_offset_eV": "The film's valence edge less the substrate's.", "conduction_offset_eV": "The film's conduction edge less the substrate's.", "work_of_separation_J_per_m2": "The energy to part the interface into two relaxed slabs, with the film still strained.", "shortest_distance_across_A": "The shortest distance between an atom of the substrate and one of the film.", "interface_dipole_eV": "How far joining raises the film's levels against the substrate's, from where a common vacuum level puts them."}, "search": ["the learned potential PET-MAD, with D3's dispersion, relaxed 32 placings, and has a work of separation of 0.25 J/m² for this one", "MgTe₂ ends, before relaxing and in one cell of its face, in Te₂, Mg₂ at 0.8 Å, Te₂ at 1.6 Å", "Se ends, before relaxing and in one cell of its face, in Se, Se at 0.9 Å, Se at 1.7 Å", "Se is chiral, and the search may have laid it in either hand"], "other_endings": [], "bonding": "shortest distance across 3.13 Å (Se–Te, the film's atom first); contacts within 1.17 times their covalent radii and 0.7 Å of both atoms' shortest: none", "structure": {"cell_A": [[7.043, 7.043, 0.0], [-14.086, 7.043, 0.0], [0.0, 0.0, 60.48]], "symbols": "Te Te Mg Mg Te Te Te Te Mg Mg Te Te Te Te Mg Mg Te Te Te Te Mg Mg Te Te Te Te Mg Mg Te Te Te Te Mg Mg Te Te Te Te Mg Mg Te Te Te Te Mg Mg Te Te Te Te Mg Mg Te Te Te Te Mg Mg Te Te Te Te Mg Mg Te Te Te Te Mg Mg Te Te Te Te Mg Mg Te Te Te Te Mg Mg Te Te Te Te Mg Mg Te Te Te Te Mg Mg Te Te Te Te Mg Mg Te Te Te Te Mg Mg Te Te Te Te Mg Mg Te Te Te Te Mg Mg Te Te Te Te Mg Mg Te Te Se Se Se Se Se Se Se Se Se Se Se Se Se Se Se Se Se Se Se Se Se Se Se Se Se Se Se Se Se Se Se Se Se Se Se Se Se Se Se Se Se Se Se Se Se Se Se Se Se Se Se Se Se Se Se Se Se Se Se Se Se Se Se Se Se Se Se Se Se Se Se Se Se Se Se Se Se Se Se Se Se Se Se Se Se Se Se Se Se Se Se Se Se Se Se Se Se Se Se Se Se Se Se Se Se Se Se Se Se Se Se Se Se Se Se Se Se Se Se Se Se Se Se Se Se Se", "substrate_atoms": 126, "positions_from_the_learned_potential_A": [[-9.73, 6.11, 7.1], [-0.82, 9.63, 7.09], [-7.18, 7.02, 8.17], [-3.38, 10.53, 8.17], [-4.32, 7.76, 8.62], [-6.24, 11.29, 8.62], [-2.7, 11.39, 10.76], [-0.83, 7.88, 10.76], [-7.0, 10.59, 11.44], [-3.57, 7.07, 11.44], [-4.32, 9.77, 12.28], [-6.25, 13.29, 12.28], [-9.77, 6.25, 14.21], [-0.8, 9.77, 14.21], [-7.04, 7.04, 15.01], [-3.52, 10.56, 15.01], [-4.32, 7.84, 15.8], [-6.25, 11.36, 15.8], [-2.72, 11.36, 17.73], [-0.8, 7.84, 17.73], [-7.04, 10.56, 18.53], [-3.52, 7.04, 18.53], [-4.32, 9.77, 19.33], [-6.25, 13.29, 19.33], [-9.77, 6.25, 21.25], [-0.8, 9.77, 21.25], [-7.04, 7.04, 22.05], [-3.52, 10.56, 22.05], [-4.32, 7.84, 22.85], [-6.25, 11.36, 22.85], [-2.72, 11.36, 24.77], [-0.8, 7.84, 24.77], [-7.09, 10.56, 25.63], [-3.49, 7.02, 25.58], [-4.34, 9.73, 26.3], [-6.28, 13.29, 26.41], [-9.7, 6.29, 28.4], [-0.81, 9.79, 28.31], [-6.88, 7.0, 28.98], [-3.56, 10.54, 28.9], [-4.36, 7.96, 29.98], [-6.12, 11.59, 29.74], [4.35, 6.11, 7.1], [-7.87, 9.63, 7.09], [6.91, 7.02, 8.17], [-10.43, 10.53, 8.17], [-11.36, 7.76, 8.62], [0.8, 4.24, 8.62], [4.34, 4.35, 10.76], [-7.87, 7.88, 10.76], [0.04, 3.55, 11.44], [-10.61, 7.07, 11.44], [2.72, 2.72, 12.28], [0.8, 6.25, 12.28], [4.32, 6.25, 14.21], [-7.84, 9.77, 14.21], [0.0, 0.0, 15.01], [3.52, 3.52, 15.01], [-11.36, 7.84, 15.8], [0.8, 4.32, 15.8], [4.32, 4.32, 17.73], [-7.84, 7.84, 17.73], [-0.0, 3.52, 18.53], [-10.56, 7.04, 18.53], [2.72, 2.72, 19.33], [0.8, 6.25, 19.33], [4.32, 6.25, 21.25], [-7.84, 9.77, 21.25], [0.0, 0.0, 22.05], [3.52, 3.52, 22.05], [-11.36, 7.84, 22.85], [0.8, 4.32, 22.85], [4.32, 4.32, 24.77], [-7.84, 7.84, 24.77], [-0.03, 3.49, 25.58], [-10.56, 7.0, 25.61], [-11.37, 9.73, 26.32], [0.82, 6.21, 26.3], [4.31, 6.31, 28.42], [-7.83, 9.82, 28.47], [-0.0, 0.15, 29.08], [3.42, 3.51, 28.93], [-11.39, 7.9, 29.88], [0.86, 4.43, 29.93], [-2.69, 6.11, 7.1], [-0.82, 2.59, 7.09], [-0.14, 7.02, 8.17], [-3.38, 3.49, 8.17], [2.73, 7.76, 8.62], [-6.24, 4.24, 8.62], [-2.7, 4.35, 10.76], [-0.83, 0.83, 10.76], [-7.0, 3.55, 11.44], [3.48, 7.07, 11.44], [-4.32, 2.72, 12.28], [-6.25, 6.25, 12.28], [-2.72, 6.25, 14.21], [-0.8, 2.72, 14.21], [-0.0, 7.04, 15.01], [-3.52, 3.52, 15.01], [2.72, 7.84, 15.8], [-6.25, 4.32, 15.8], [-2.72, 4.32, 17.73], [-0.8, 0.8, 17.73], [-7.04, 3.52, 18.53], [3.52, 7.04, 18.53], [-4.32, 2.72, 19.33], [-6.25, 6.25, 19.33], [-2.72, 6.25, 21.25], [-0.8, 2.72, 21.25], [-0.0, 7.04, 22.05], [-3.52, 3.52, 22.05], [2.72, 7.84, 22.85], [-6.25, 4.32, 22.85], [-2.72, 4.32, 24.77], [-0.8, 0.8, 24.77], [-0.02, 10.54, 25.58], [3.57, 7.02, 25.6], [-4.32, 2.7, 26.33], [-6.22, 6.22, 26.32], [-2.75, 6.33, 28.42], [-0.82, 2.86, 28.39], [0.06, 7.03, 28.89], [-3.63, 3.64, 28.91], [2.62, 8.07, 29.75], [-6.24, 4.28, 30.0], [-3.14, 4.03, 53.39], [2.95, 9.08, 52.58], [4.72, 7.72, 51.7], [-4.87, 3.44, 49.49], [-1.82, 2.45, 48.66], [2.92, 7.1, 47.78], [-2.82, 3.93, 45.7], [-3.83, 1.94, 44.86], [4.93, 7.61, 43.99], [-4.84, 3.43, 41.91], [-1.82, 2.45, 41.07], [2.92, 7.1, 40.19], [-2.82, 3.93, 38.12], [-3.84, 1.94, 37.26], [4.95, 7.59, 36.41], [-4.56, 3.31, 34.22], [-1.75, 2.47, 32.89], [3.15, 6.85, 32.58], [-0.12, 10.07, 53.39], [-1.07, 8.07, 52.58], [0.69, 6.71, 51.7], [-1.85, 9.47, 49.49], [1.2, 8.48, 48.66], [-1.1, 6.1, 47.78], [0.19, 9.97, 45.7], [-0.82, 7.98, 44.86], [0.91, 6.6, 43.99], [-1.82, 9.46, 41.91], [1.2, 8.48, 41.07], [-1.1, 6.1, 40.19], [0.19, 9.97, 38.12], [-0.82, 7.98, 37.23], [0.94, 6.59, 36.41], [-1.51, 9.47, 34.2], [1.47, 8.38, 33.3], [-0.98, 6.18, 32.34], [0.89, 5.03, 53.39], [-0.07, 3.04, 52.58], [-12.39, 8.73, 51.7], [-0.84, 4.44, 49.49], [2.2, 3.45, 48.66], [-0.1, 1.07, 47.78], [1.2, 4.94, 45.7], [0.19, 2.95, 44.86], [-12.17, 8.61, 43.99], [-0.81, 4.43, 41.91], [2.2, 3.45, 41.07], [-0.1, 1.07, 40.19], [1.2, 4.94, 38.12], [0.21, 2.96, 37.2], [-12.11, 8.62, 36.42], [-0.66, 4.34, 33.83], [2.63, 3.34, 33.37], [0.02, 1.08, 31.97], [-12.19, 7.05, 53.39], [-6.1, 12.1, 52.58], [-4.34, 10.74, 51.7], [-6.88, 13.5, 49.49], [-10.88, 5.47, 48.66], [-6.13, 10.12, 47.78], [-11.88, 6.95, 45.7], [-5.85, 12.01, 44.86], [-4.12, 10.62, 43.99], [-6.85, 13.49, 41.91], [-10.88, 5.47, 41.07], [-6.13, 10.12, 40.19], [-11.88, 6.95, 38.12], [-5.84, 12.03, 37.18], [-4.08, 10.63, 36.41], [-6.65, 13.58, 33.75], [-10.63, 5.42, 33.23], [-5.91, 10.01, 32.51], [4.91, 6.04, 53.39], [3.96, 4.05, 52.58], [-8.36, 9.73, 51.7], [3.18, 5.45, 49.49], [-7.86, 11.5, 48.66], [-10.16, 9.11, 47.78], [5.22, 5.94, 45.7], [-9.87, 11.0, 44.86], [-8.15, 9.62, 43.99], [3.21, 5.44, 41.91], [-7.86, 11.5, 41.07], [-10.16, 9.11, 40.19], [5.22, 5.94, 38.12], [-9.88, 10.97, 37.36], [-8.12, 9.62, 36.45], [3.45, 5.29, 34.43], [-7.65, 11.49, 33.31], [-9.55, 9.09, 32.83], [-8.17, 8.05, 53.39], [-9.12, 6.06, 52.58], [-7.36, 4.7, 51.7], [-9.9, 7.46, 49.49], [-6.85, 6.47, 48.66], [-2.11, 11.13, 47.78], [-7.86, 7.95, 45.7], [-8.86, 5.97, 44.86], [-7.14, 4.59, 43.99], [-9.87, 7.45, 41.91], [-6.85, 6.47, 41.07], [-2.11, 11.13, 40.19], [-7.86, 7.95, 38.12], [-8.86, 5.95, 37.31], [-7.07, 4.61, 36.45], [-9.59, 7.27, 34.34], [-6.54, 6.44, 33.37], [-1.83, 11.1, 32.46], [-4.14, 9.06, 53.39], [-5.1, 7.07, 52.58], [-3.33, 5.71, 51.7], [-5.87, 8.47, 49.49], [-2.83, 7.48, 48.66], [-5.13, 5.09, 47.78], [-3.83, 8.96, 45.7], [-4.84, 6.98, 44.86], [-3.11, 5.59, 43.99], [-5.84, 8.46, 41.91], [-2.83, 7.48, 41.07], [-5.13, 5.09, 40.19], [-3.83, 8.96, 38.12], [-4.83, 6.96, 37.28], [-3.07, 5.59, 36.43], [-5.67, 8.41, 34.32], [-2.6, 7.52, 33.48], [-4.62, 5.16, 32.68]], "relaxed_positions_A": [[-9.73, 6.11, 7.1], [-0.82, 9.63, 7.09], [-7.18, 7.02, 8.17], [-3.38, 10.53, 8.17], [-4.32, 7.76, 8.62], [-6.24, 11.29, 8.62], [-2.7, 11.39, 10.76], [-0.83, 7.88, 10.76], [-7.0, 10.59, 11.44], [-3.57, 7.07, 11.44], [-4.32, 9.77, 12.28], [-6.25, 13.29, 12.28], [-9.77, 6.25, 14.21], [-0.8, 9.77, 14.21], [-7.04, 7.04, 15.01], [-3.52, 10.56, 15.01], [-4.32, 7.84, 15.8], [-6.25, 11.36, 15.8], [-2.72, 11.36, 17.73], [-0.8, 7.84, 17.73], [-7.04, 10.56, 18.53], [-3.52, 7.04, 18.53], [-4.32, 9.77, 19.33], [-6.25, 13.29, 19.33], [-9.77, 6.25, 21.25], [-0.8, 9.77, 21.25], [-7.04, 7.04, 22.05], [-3.52, 10.56, 22.05], [-4.32, 7.84, 22.85], [-6.25, 11.36, 22.85], [-2.72, 11.36, 24.77], [-0.8, 7.84, 24.77], [-7.1, 10.55, 25.64], [-3.49, 7.02, 25.6], [-4.36, 9.74, 26.3], [-6.26, 13.28, 26.38], [-9.72, 6.29, 28.42], [-0.84, 9.79, 28.32], [-6.88, 7.02, 29.01], [-3.61, 10.55, 28.92], [-4.35, 7.95, 30.05], [-6.16, 11.6, 29.8], [4.35, 6.11, 7.1], [-7.87, 9.63, 7.09], [6.91, 7.02, 8.17], [-10.43, 10.53, 8.17], [-11.36, 7.76, 8.62], [0.8, 4.24, 8.62], [4.34, 4.35, 10.76], [-7.87, 7.88, 10.76], [0.04, 3.55, 11.44], [-10.61, 7.07, 11.44], [2.72, 2.72, 12.28], [0.8, 6.25, 12.28], [4.32, 6.25, 14.21], [-7.84, 9.77, 14.21], [0.0, 0.0, 15.01], [3.52, 3.52, 15.01], [-11.36, 7.84, 15.8], [0.8, 4.32, 15.8], [4.32, 4.32, 17.73], [-7.84, 7.84, 17.73], [0.0, 3.52, 18.53], [-10.56, 7.04, 18.53], [2.72, 2.72, 19.33], [0.8, 6.25, 19.33], [4.32, 6.25, 21.25], [-7.84, 9.77, 21.25], [0.0, 0.0, 22.05], [3.52, 3.52, 22.05], [-11.36, 7.84, 22.85], [0.8, 4.32, 22.85], [4.32, 4.32, 24.77], [-7.84, 7.84, 24.77], [-0.04, 3.5, 25.6], [-10.54, 7.01, 25.62], [-11.38, 9.74, 26.33], [0.82, 6.22, 26.3], [4.31, 6.32, 28.47], [-7.85, 9.81, 28.51], [0.04, 0.16, 28.98], [3.38, 3.54, 28.94], [-11.4, 7.91, 29.91], [0.82, 4.44, 29.99], [-2.69, 6.11, 7.1], [-0.82, 2.59, 7.09], [-0.14, 7.02, 8.17], [-3.38, 3.49, 8.17], [2.73, 7.76, 8.62], [-6.24, 4.24, 8.62], [-2.7, 4.35, 10.76], [-0.83, 0.83, 10.76], [-7.0, 3.55, 11.44], [3.48, 7.07, 11.44], [-4.32, 2.72, 12.28], [-6.25, 6.25, 12.28], [-2.72, 6.25, 14.21], [-0.8, 2.72, 14.21], [0.0, 7.04, 15.01], [-3.52, 3.52, 15.01], [2.72, 7.84, 15.8], [-6.25, 4.32, 15.8], [-2.72, 4.32, 17.73], [-0.8, 0.8, 17.73], [-7.04, 3.52, 18.53], [3.52, 7.04, 18.53], [-4.32, 2.72, 19.33], [-6.25, 6.25, 19.33], [-2.72, 6.25, 21.25], [-0.8, 2.72, 21.25], [0.0, 7.04, 22.05], [-3.52, 3.52, 22.05], [2.72, 7.84, 22.85], [-6.25, 4.32, 22.85], [-2.72, 4.32, 24.77], [-0.8, 0.8, 24.77], [-0.03, 10.55, 25.59], [3.57, 7.02, 25.62], [-4.34, 2.71, 26.32], [-6.23, 6.23, 26.34], [-2.76, 6.35, 28.45], [-0.83, 2.87, 28.42], [0.09, 7.06, 28.9], [-3.68, 3.67, 28.89], [2.66, 8.1, 29.8], [-6.3, 4.28, 30.02], [-3.07, 4.02, 53.31], [3.02, 9.07, 52.51], [4.79, 7.71, 51.63], [-4.8, 3.43, 49.42], [-1.75, 2.44, 48.58], [2.99, 7.09, 47.71], [-2.75, 3.92, 45.63], [-3.76, 1.94, 44.79], [5.01, 7.6, 43.92], [-4.77, 3.42, 41.84], [-1.75, 2.44, 41.0], [2.99, 7.09, 40.12], [-2.75, 3.92, 38.05], [-3.81, 1.92, 37.22], [5.0, 7.59, 36.34], [-4.57, 3.35, 34.29], [-1.69, 2.44, 33.12], [3.18, 6.91, 32.65], [-0.05, 10.06, 53.31], [-1.0, 8.06, 52.51], [0.76, 6.7, 51.63], [-1.78, 9.47, 49.42], [1.27, 8.48, 48.58], [-1.03, 6.09, 47.71], [0.26, 9.96, 45.63], [-0.74, 7.97, 44.79], [0.98, 6.59, 43.92], [-1.75, 9.45, 41.84], [1.27, 8.48, 41.0], [-1.03, 6.09, 40.12], [0.26, 9.96, 38.05], [-0.77, 7.97, 37.19], [1.01, 6.59, 36.34], [-1.5, 9.5, 34.28], [1.46, 8.4, 33.38], [-1.03, 6.12, 32.45], [0.96, 5.03, 53.31], [0.0, 3.03, 52.51], [-12.32, 8.72, 51.63], [-0.77, 4.44, 49.42], [2.27, 3.45, 48.58], [-0.03, 1.06, 47.71], [1.27, 4.93, 45.63], [0.26, 2.94, 44.79], [-12.1, 8.6, 43.92], [-0.74, 4.42, 41.84], [2.27, 3.45, 41.0], [-0.03, 1.06, 40.12], [1.27, 4.93, 38.05], [0.25, 2.94, 37.17], [-12.04, 8.61, 36.36], [-0.61, 4.37, 34.01], [2.6, 3.38, 33.42], [0.07, 1.09, 32.17], [-12.12, 7.04, 53.31], [-6.03, 12.09, 52.51], [-4.27, 10.73, 51.63], [-6.81, 13.49, 49.42], [-10.81, 5.46, 48.58], [-6.06, 10.11, 47.71], [-11.81, 6.94, 45.63], [-5.78, 12.0, 44.79], [-4.05, 10.62, 43.92], [-6.78, 13.48, 41.84], [-10.81, 5.46, 41.0], [-6.06, 10.11, 40.12], [-11.81, 6.94, 38.05], [-5.8, 12.01, 37.15], [-4.02, 10.62, 36.34], [-6.63, 13.58, 33.93], [-10.66, 5.44, 33.32], [-5.92, 10.03, 32.56], [4.98, 6.03, 53.31], [4.03, 4.04, 52.51], [-8.29, 9.72, 51.63], [3.25, 5.44, 49.42], [-7.79, 11.49, 48.58], [-10.09, 9.11, 47.71], [5.3, 5.93, 45.63], [-9.8, 10.99, 44.79], [-8.07, 9.61, 43.92], [3.28, 5.43, 41.84], [-7.79, 11.49, 41.0], [-10.09, 9.11, 40.12], [5.3, 5.93, 38.05], [-9.84, 10.96, 37.31], [-8.08, 9.61, 36.37], [3.47, 5.33, 34.5], [-7.66, 11.52, 33.41], [-9.58, 9.12, 32.85], [-8.1, 8.04, 53.31], [-9.05, 6.05, 52.51], [-7.29, 4.69, 51.63], [-9.83, 7.45, 49.42], [-6.78, 6.46, 48.58], [-2.04, 11.12, 47.71], [-7.78, 7.95, 45.63], [-8.79, 5.96, 44.79], [-7.07, 4.58, 43.92], [-9.8, 7.44, 41.84], [-6.78, 6.46, 41.0], [-2.04, 11.12, 40.12], [-7.78, 7.95, 38.05], [-8.82, 5.93, 37.26], [-7.02, 4.6, 36.38], [-9.6, 7.32, 34.39], [-6.58, 6.45, 33.44], [-1.85, 11.1, 32.53], [-4.07, 9.05, 53.31], [-5.03, 7.06, 52.51], [-3.26, 5.7, 51.63], [-5.8, 8.46, 49.42], [-2.76, 7.47, 48.58], [-5.06, 5.08, 47.71], [-3.76, 8.95, 45.63], [-4.77, 6.97, 44.79], [-3.04, 5.58, 43.92], [-5.77, 8.45, 41.84], [-2.76, 7.47, 41.0], [-5.06, 5.08, 40.12], [-3.76, 8.95, 38.05], [-4.78, 6.95, 37.24], [-3.0, 5.58, 36.36], [-5.68, 8.43, 34.38], [-2.62, 7.53, 33.58], [-4.64, 5.18, 32.74]], "largest_force_eV_per_A": 0.029}, "run_times": ["structure search with the learned potential PET-MAD and D3 (252 atoms): 362 s on 16 vCPUs (AMD EPYC).", "r²SCAN+rVV10 potentials and edges of a bulk crystal in our DFT code, 2 runs (3 to 12 atoms): 6 to 14 s each on 16 vCPUs (AMD EPYC, Intel Xeon).", "HSE06 band edges of a bulk crystal in our DFT code, 2 runs (3 to 12 atoms): 12 to 18 s each on 16 vCPUs (AMD EPYC).", "r²SCAN+rVV10 relaxation of a slab in our DFT code (252 atoms): 1,144 s on 60 vCPUs (Intel Xeon).", "r²SCAN+rVV10 single point of a slab in our DFT code (252 atoms): 231 s on 60 vCPUs (Intel Xeon).", "r²SCAN+rVV10 relaxation of a slab in our DFT code, 2 runs (126 atoms): 184 to 231 s each on 16 vCPUs (Intel Xeon).", "r²SCAN+rVV10 single point of a slab in our DFT code, 2 runs (126 atoms): 77 to 134 s each on 16 vCPUs (Intel Xeon).", "r²SCAN+rVV10 relaxation of a slab in our DFT code, with no result as it stopped with an error, 2 runs: 375 to 617 s each on 16 vCPUs (Intel Xeon).", "r²SCAN+rVV10 single point of a slab in our DFT code, with no result as it stopped with an error, 2 runs: 348 to 413 s each on 16 vCPUs (Intel Xeon)."]}